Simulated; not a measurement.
{"subject": "Diffusion of Bi along the coincidence interface of Cu(111) with N-terminated WC-type TaN(0001)", "series": ["Solutes and the host's own atoms diffusing along the coincidence interface of Cu(111) with N-terminated WC-type TaN(0001), in which the moving element changes", "Diffusion of Bi along interfaces of Cu (fcc), in which the liner or cap changes"], "method": "Plane-wave PAW r²SCAN, at a cutoff of 510 eV, with no spin–orbit coupling, zero-point energy, tunnelling or entropy. The periodic cell has 147 sites and one defect, 8.8 Å from its images. Its size is fixed, as are the atoms at its second interface, 14.0 Å away through the Cu and 9.9 Å on the other side. The perfect crystal's cell has 108 sites, and meshes that are about as dense. A learned potential proposed the defect's forms and the hops between them, some of several atoms at once, from 4.5 Å into the Cu, where heights are negative, to 1.0 Å beyond the interface. The guest wasn't tried on the sites of the TaN or inside that, where it may lie lower. An optimiser of ours then relaxed on r²SCAN's forces the forms that might be lowest, and the forms and saddles of the lowest routes, aiming at 0.03 eV/Å, on 6 k-points and with a Gaussian smearing of 0.25 eV. Those runs had no spin. It passed by those of the host's hops that the potential, corrected by the case's DFT results, put about 0.3 eV or more under their route's top. For some lesser hop it found only a path that stays under the route's top, and no saddle. Hops in which atoms pass from site to site in a ring round the cell were left out. Each relaxed hop was traced from end to end, in steps that move no atom by more than about 1 Å, so a short one may have no points but its ends and its top. No frequencies were calculated. Each energy is a single point on 35 k-points, with a search for lower electronic states, extrapolated from a smearing of 0.15 eV. There the program solves a few k-points and interpolates to the rest, and the search's trials take a coarser mesh. The other methods are such single points on r²SCAN's deciding structures, on 35 k-points, scaled to their own volume of Cu: PBEsol (480 eV, lengths × 0.9964) and RPBE (480 eV, lengths × 1.0269). Lengths, charges and moments are r²SCAN's. A route is a chain of hops that carries Bi on without end, at least partly along the named direction, and its migration barrier is its highest point over that defect's lowest form. A guest and its vacancy or extra atom travel together, within about half the cell's width, so routes on which they part are left out. Each activation energy counts from the lowest state in its own cell, so where the interface binds the mover it can have a higher one than the crystal and still carry more. An activation energy adds the cost of forming that defect from the lowest state of Bi in the same cell, with the host's atoms taken from or given to the perfect crystal.", "known_errors": "In random cases without a gap, a second search, twice as hard and on another potential, changed the easiest direction's value by 0.03 eV on average (2% of the mean value), and by over 0.1 eV in 4 of 32, and the other direction's by 0.02 eV on average (1% of the mean value), and by over 0.1 eV in 3 of 32. In tests, mostly of metals' grain boundaries, a new search in a cell of about twice the area changed the easiest direction's value by 0.15 eV on average (8% of the mean value), and by over 0.1 eV in 7 of 12, and the other direction's by 0.13 eV on average (6% of the mean value), and by over 0.1 eV in 3 of 11. One ordered boundary or interface at 0 K isn't a real one, which is more disordered and has many routes.", "lab_check": "This sort missed its lab check, of activation energies along wires' interfaces. Differences between liners or caps were off by 0.39 eV, or 128% of their measured size. Real liners and caps are often amorphous, and ours are crystals.", "clean_interface": {"method": "r²SCAN", "surface_cells_of_wire_and_partner": [4, 3], "angle_between_their_shortest_lattice_vectors_deg": 30.0, "wire_strain_percent": 0, "partner_principal_strains_percent": [-0.6, -0.6], "wire_thickness_A": 14.0, "partner_thickness_A": 9.9, "wire_atoms_in_a_full_layer": 12, "wire_atoms_added_at_the_interface": 0, "wires_outer_layers": [{"atoms": 12, "spacing_from_the_partners_first_layer_A": 1.65}], "pairs_across_the_interface": {"Cu-N": {"shortest_A": 1.88, "within_2.44_A": {"pairs_per_nm2": 31.6, "mean_A": 2.1}}, "Cu-Ta": {"shortest_A": 2.92, "within_3.62_A": {"pairs_per_nm2": 40.6, "mean_A": 3.34}}}, "work_of_parting_one_layer_within_the_wire_J_m2": 3.32, "found_by": "learned potentials' searches over translations and the number of the wire's atoms, with the lowest forms relaxed in r²SCAN. The orientation and termination were chosen, and the interface was kept sharp."}, "in_the_perfect_crystal": [{"defect": "Bi on a site", "searched": {"PET-MAD": {"starts": 5, "forms": 1}, "r²SCAN": {"forms": 1}}, "forms": [{"form": "A", "Bi": {"neighbours_A": {"Cu": [2.66, 2.66, 2.66, 2.67, 2.67, 2.67, 2.67, 2.67, 2.67, 2.67, 2.67, 2.67]}, "next_atom_beyond_those_A": 3.59, "Voronoi_volume_A3": 13.4, "from_the_nearest_Cu_site_A": 0.0, "Bader_charge_e": 0.14}, "over_the_lowest_form_eV": {"r²SCAN": 0.0}}], "lowest_form_over_the_lowest_state_of_Bi_here_eV": {"r²SCAN": 0.0, "PBEsol": 0.0, "RPBE": 0.0}}, {"defect": "Bi in place of Cu, with one Cu vacancy", "searched": {"PET-MAD": {"starts": 20, "forms": 5, "paths": 9}, "r²SCAN": {"forms": 2, "paths": 2, "further_tops_looked_at": 1}}, "forms": [{"form": "A", "Bi": {"neighbours_A": {"Cu": [2.59, 2.59, 2.59, 2.59, 2.67, 2.67, 2.77, 2.77, 2.78, 2.78, 2.85]}, "next_atom_beyond_those_A": 3.34, "Voronoi_volume_A3": 15.1, "from_the_nearest_Cu_site_A": 0.32, "Bader_charge_e": 0.17}, "emptiest_Cu_site_before_it_was_emptied": {"neighbours_A": {"Cu": [2.53, 2.53, 2.53, 2.53, 2.53, 2.53, 2.53, 2.53, 2.53, 2.53, 2.53, 2.53]}, "next_atom_beyond_those_A": 3.58, "Voronoi_volume_A3": 11.4}, "nearest_atom_to_that_site_now_A": 2.21, "Bi_to_that_A": 2.21, "over_the_lowest_form_eV": {"r²SCAN": 0.0}}, {"form": "B", "Bi": {"neighbours_A": {"Cu": [2.65, 2.66, 2.66, 2.66, 2.66, 2.67, 2.67, 2.68, 2.68, 2.68, 2.68, 2.68]}, "next_atom_beyond_those_A": 3.57, "Voronoi_volume_A3": 13.4, "from_the_nearest_Cu_site_A": 0.03, "Bader_charge_e": 0.14}, "emptiest_Cu_site_before_it_was_emptied": {"neighbours_A": {"Cu": [2.53, 2.53, 2.53, 2.53, 2.53, 2.53, 2.53, 2.53, 2.53, 2.53, 2.53, 2.53]}, "next_atom_beyond_those_A": 3.58, "Voronoi_volume_A3": 11.4}, "nearest_atom_to_that_site_now_A": 2.39, "Bi_to_that_A": 4.35, "over_the_lowest_form_eV": {"r²SCAN": 0.59}}], "lowest_form_over_the_lowest_state_of_Bi_here_eV": {"r²SCAN": 0.55, "PBEsol": 0.65, "RPBE": 0.49}, "main_hops": [{"hop": 1, "between_forms": ["A", "A"], "atoms_that_move_A": [["Bi", 1.89]], "Bi_at_the_top": {"neighbours_A": {"Cu": [2.51, 2.51, 2.51, 2.51, 2.84, 2.84, 2.84, 2.85]}, "next_atom_beyond_those_A": 3.33, "Voronoi_volume_A3": 16.3, "Bader_charge_e": 0.26}, "top_over_its_two_ends_eV": {"r²SCAN": [0.31, 0.31]}, "top_over_the_lowest_form_eV": {"r²SCAN": 0.31}}, {"hop": 2, "between_forms": ["A", "B"], "atoms_that_move_A": [["Cu", 2.38]], "Cu_at_the_top": {"neighbours_A": {"Cu": [2.33, 2.34, 2.35, 2.37]}, "next_atom_beyond_those_A": 2.69, "Voronoi_volume_A3": 14.6, "Bader_charge_e": 0.06}, "top_over_its_two_ends_eV": {"r²SCAN": [0.91, 0.33]}, "top_over_the_lowest_form_eV": {"r²SCAN": 0.91}}], "lowest_route_in_any_direction": {"hops_in_a_repeat": 7, "repeat_A": 2.53, "highest_hop": 2, "migration_barrier_eV": {"r²SCAN": 0.91, "PBEsol": 0.92, "RPBE": 0.78}}}, {"defect": "Bi as an interstitial, or on a site beside an interstitial Cu atom", "not_calculated": "The learned potential put this defect's forms, and any routes that it found, over 1 eV above another's."}], "at_the_interface": [{"defect": "Bi on a site", "searched": {"PET-MAD": {"starts": 20, "forms": 4}, "r²SCAN": {"forms": 2}}, "forms": [{"form": "A", "Bi": {"height_A": -2.85, "neighbours_A": {"Cu": [2.63, 2.64, 2.64, 2.65, 2.65, 2.65, 2.67, 2.67, 2.67, 2.71, 2.71, 2.71]}, "next_atom_beyond_those_A": 3.47, "Voronoi_volume_A3": 13.4, "from_the_nearest_Cu_site_A": 0.02, "Bader_charge_e": 0.15}, "over_the_lowest_form_eV": {"r²SCAN": 0.0}}, {"form": "B", "Bi": {"height_A": -2.93, "neighbours_A": {"Cu": [2.57, 2.62, 2.62, 2.63, 2.65, 2.65, 2.66, 2.67, 2.67, 2.68, 2.7, 2.74]}, "next_atom_beyond_those_A": 3.54, "Voronoi_volume_A3": 13.2, "from_the_nearest_Cu_site_A": 0.04, "Bader_charge_e": 0.16}, "over_the_lowest_form_eV": {"r²SCAN": 0.07}}], "lowest_form_over_the_lowest_state_of_Bi_here_eV": {"r²SCAN": 0.26, "PBEsol": 0.15, "RPBE": 0.3}}, {"defect": "Bi in place of Cu, with one Cu vacancy", "searched": {"PET-MAD": {"starts": 96, "forms": 55, "paths": 159}, "r²SCAN": {"forms": 13, "paths": 6, "further_tops_looked_at": 4}}, "forms": [{"form": "A", "Bi": {"height_A": -2.65, "neighbours_A": {"Cu": [2.58, 2.59, 2.6, 2.6, 2.64, 2.67, 2.71, 2.73, 2.8, 2.8, 2.84]}, "next_atom_beyond_those_A": 3.24, "Voronoi_volume_A3": 14.7, "from_the_nearest_Cu_site_A": 0.26, "Bader_charge_e": 0.17}, "emptiest_Cu_site_before_it_was_emptied": {"height_A": -0.77, "neighbours_A": {"N": [2.13, 2.14]}, "next_atom_beyond_those_A": 2.48, "Voronoi_volume_A3": 10.9}, "nearest_atom_to_that_site_now_A": 2.16, "Bi_to_that_A": 2.27, "over_the_lowest_form_eV": {"r²SCAN": 0.0}}, {"form": "B", "Bi": {"height_A": -2.85, "neighbours_A": {"Cu": [2.57, 2.57, 2.6, 2.63, 2.67, 2.71, 2.76, 2.77, 2.78, 2.78, 2.8]}, "next_atom_beyond_those_A": 3.22, "Voronoi_volume_A3": 14.9, "from_the_nearest_Cu_site_A": 0.27, "Bader_charge_e": 0.18}, "emptiest_Cu_site_before_it_was_emptied": {"height_A": -2.9, "neighbours_A": {"Cu": [2.42, 2.5, 2.5, 2.51, 2.51, 2.52, 2.53, 2.55, 2.56, 2.56, 2.56, 2.6]}, "next_atom_beyond_those_A": 3.54, "Voronoi_volume_A3": 11.4}, "nearest_atom_to_that_site_now_A": 2.28, "Bi_to_that_A": 2.28, "over_the_lowest_form_eV": {"r²SCAN": 0.78}}, {"form": "C", "Bi": {"height_A": -2.92, "neighbours_A": {"Cu": [2.56, 2.57, 2.6, 2.6, 2.62, 2.65, 2.72, 2.74, 2.79, 2.81, 2.84]}, "next_atom_beyond_those_A": 3.37, "Voronoi_volume_A3": 14.9, "from_the_nearest_Cu_site_A": 0.27, "Bader_charge_e": 0.2}, "emptiest_Cu_site_before_it_was_emptied": {"height_A": -2.84, "neighbours_A": {"Cu": [2.51, 2.51, 2.51, 2.53, 2.53, 2.53, 2.55, 2.55, 2.55, 2.56, 2.56, 2.56]}, "next_atom_beyond_those_A": 3.46, "Voronoi_volume_A3": 11.5}, "nearest_atom_to_that_site_now_A": 2.27, "Bi_to_that_A": 2.27, "over_the_lowest_form_eV": {"r²SCAN": 0.93}}], "lowest_form_over_the_lowest_state_of_Bi_here_eV": {"r²SCAN": 0.0, "PBEsol": 0.0, "RPBE": 0.0}, "main_hops": [{"hop": 1, "between_forms": ["one that isn't listed", "B"], "atoms_that_move_A": [["Cu", 2.57]], "Cu_at_the_top": {"height_A": -1.76, "neighbours_A": {"Cu": [2.31, 2.32, 2.35, 2.4, 2.62, 2.63, 2.77], "N": [2.88]}, "next_atom_beyond_those_A": 2.92, "Voronoi_volume_A3": 14.0, "Bader_charge_e": 0.1}, "top_over_the_lowest_form_eV": {"r²SCAN": 1.17}}, {"hop": 2, "between_forms": ["one that isn't listed", "C"], "atoms_that_move_A": [["Cu", 2.37]], "Cu_at_the_top": {"height_A": -1.66, "neighbours_A": {"Cu": [2.32, 2.35, 2.36, 2.36, 2.56, 2.61, 2.88], "N": [2.67]}, "next_atom_beyond_those_A": 2.99, "Voronoi_volume_A3": 14.0, "Bader_charge_e": 0.12}, "top_over_the_lowest_form_eV": {"r²SCAN": 1.19}}, {"hop": 3, "between_forms": ["one that isn't listed", "one that isn't listed"], "atoms_that_move_A": [["Cu", 2.49]], "Cu_at_the_top": {"height_A": -1.79, "neighbours_A": {"Cu": [2.3, 2.32, 2.41, 2.41, 2.59, 2.67, 2.73], "Bi": [2.75], "N": [2.76]}, "next_atom_beyond_those_A": 3.06, "Voronoi_volume_A3": 14.1, "Bader_charge_e": 0.1}, "top_over_the_lowest_form_eV": {"r²SCAN": 1.24}}, {"hop": 4, "between_forms": ["B", "C"], "atoms_that_move_A": [["Bi", 2.01]], "Bi_at_the_top": {"height_A": -2.91, "neighbours_A": {"Cu": [2.49, 2.49, 2.51, 2.51, 2.69, 2.82, 2.88, 2.93]}, "next_atom_beyond_those_A": 3.26, "Voronoi_volume_A3": 16.2, "Bader_charge_e": 0.32}, "top_over_its_two_ends_eV": {"r²SCAN": [0.47, 0.32]}, "top_over_the_lowest_form_eV": {"r²SCAN": 1.24}}], "lowest_route_along_[-101]": {"hops_in_a_repeat": 13, "repeat_A": {"[-101]": 2.53, "[1-21]": 4.38}, "highest_hop": 4, "migration_barrier_eV": {"r²SCAN": 1.24, "PBEsol": 1.25, "RPBE": 1.14}}, "lowest_route_along_[1-21]": {"hops_in_a_repeat": 13, "repeat_A": {"[-101]": 2.53, "[1-21]": 4.38}, "highest_hop": 4, "migration_barrier_eV": {"r²SCAN": 1.24, "PBEsol": 1.25, "RPBE": 1.14}}}, {"defect": "Bi as an interstitial, or on a site beside an interstitial Cu atom", "not_calculated": "The learned potential put this defect's forms, and any routes that it found, over 1 eV above another's."}], "result": {"in the perfect crystal": {"carried_in_r²SCAN_by": "Bi in place of Cu, with one Cu vacancy", "activation_energy_eV": {"r²SCAN": 1.46, "PBEsol": 1.56, "RPBE": 1.27}}, "along [-101]": {"carried_in_r²SCAN_by": "Bi in place of Cu, with one Cu vacancy", "activation_energy_eV": {"r²SCAN": 1.24, "PBEsol": 1.25, "RPBE": 1.14}}, "along [1-21]": {"carried_in_r²SCAN_by": "Bi in place of Cu, with one Cu vacancy", "activation_energy_eV": {"r²SCAN": 1.24, "PBEsol": 1.25, "RPBE": 1.14}}, "segregation_energy_eV_negative_if_bound": {"r²SCAN": -0.11, "PBEsol": -0.04, "RPBE": -0.3}, "easiest_top_over_the_lowest_state_in_the_perfect_crystal_eV": {"r²SCAN": 1.14, "PBEsol": 1.21, "RPBE": 0.85}, "easiest_direction_less_the_perfect_crystal_eV": {"r²SCAN": -0.22, "PBEsol": -0.31, "RPBE": -0.12}, "agreement": "The methods agree on the sign. In r²SCAN, PBEsol and RPBE the activation energy is lower along the interface. They span 0.19 eV, or 61% of the largest.", "with_the_segregation_energy_counted": {"about": "That difference plus the segregation energy is the change in the activation energy of the flux of Bi, while it's dilute and in equilibrium with the perfect crystal. A strongly bound one soon fills its sites, and then gains less.", "easiest_direction_less_the_perfect_crystal_eV": {"r²SCAN": -0.32, "PBEsol": -0.35, "RPBE": -0.42}, "agreement": "The methods agree on the sign. In r²SCAN, PBEsol and RPBE that flux has a lower activation energy along the interface. They span 0.10 eV, or 24% of the largest."}, "log10_rates": {"about": "The common logarithm of (kT/h) exp(−E/kT), per second, with that activation energy as E. The prefactor is assumed, and entropies and correlation are left out, so it may be off by a few powers of ten.", "at_100_C": {"easiest direction": {"r²SCAN": -3.9, "PBEsol": -4.0, "RPBE": -2.5, "spread": 1.5}, "perfect crystal": {"r²SCAN": -6.8, "PBEsol": -8.2, "RPBE": -4.3, "spread": 3.9}}, "at_400_C": {"easiest direction": {"r²SCAN": 3.9, "PBEsol": 3.8, "RPBE": 4.6, "spread": 0.8}, "perfect crystal": {"r²SCAN": 2.2, "PBEsol": 1.5, "RPBE": 3.6, "spread": 2.1}}}}, "structures": {"of": "Bi in place of Cu, with one Cu vacancy, at the interface, relaxed in r²SCAN", "cell_A": [[7.5849, 4.3791, 0.0], [-7.5849, 4.3791, 0.0], [0.0, 0.0, 23.9352]], "interface_at_z_A": 11.97, "symbols": "Ta Ta Ta N N N Ta Ta Ta N N N Ta Ta Ta N N N Cu Cu Cu Cu Cu Cu Cu Cu Cu Cu Cu Cu N N N Ta Ta Ta N N N Ta Ta Ta N N N N N N Ta Ta Ta N N N Ta Ta Ta N N N N N N Ta Ta Ta N N N Ta Ta Ta N N N Cu Cu Cu Cu Cu Cu Cu Cu Cu Cu Cu Cu Cu Cu Cu Cu Cu Cu Cu Cu Cu Cu Cu Cu Cu Cu Cu Cu Cu Cu Cu Cu Cu Cu Cu Cu Cu Cu Cu Cu Cu Cu Cu Cu Cu Cu Cu Cu Cu Cu Cu Cu Cu Cu Cu Cu Cu Cu Cu Cu Cu Cu Cu Cu Cu Cu Cu Cu Cu Cu Bi", "lowest_form_A": [[-1.68, 2.92, 19.83], [3.37, 0.01, 19.83], [0.84, 1.46, 19.83], [1.68, 2.92, 20.98], [1.68, 0.0, 21.09], [-0.84, 1.46, 21.1], [-4.21, 7.3, 19.83], [0.84, 4.39, 19.83], [-1.69, 5.84, 19.83], [-0.84, 7.3, 20.98], [-0.84, 4.38, 21.09], [-3.37, 5.84, 21.1], [0.85, 7.3, 19.83], [5.9, 4.39, 19.83], [3.37, 5.84, 19.83], [4.21, 7.3, 20.98], [4.21, 4.38, 21.09], [1.68, 5.84, 21.1], [1.68, 2.92, 22.86], [2.97, 0.68, 22.65], [0.45, 0.78, 22.65], [-0.9, 2.92, 22.65], [-0.84, 7.3, 22.86], [0.45, 5.06, 22.65], [-2.08, 5.16, 22.65], [-3.43, 7.3, 22.65], [4.21, 7.3, 22.86], [5.5, 5.06, 22.65], [2.98, 5.16, 22.65], [1.63, 7.3, 22.65], [1.67, 2.92, 12.86], [1.71, -0.01, 12.76], [-0.88, 1.49, 12.8], [-1.69, 2.93, 14.05], [3.37, 0.01, 14.02], [0.83, 1.45, 13.98], [1.68, 2.92, 15.51], [1.68, 0.01, 15.5], [-0.85, 1.46, 15.52], [3.37, 2.92, 16.93], [3.37, 0.0, 16.93], [0.84, 1.46, 16.92], [1.68, 2.92, 18.34], [1.68, 0.0, 18.34], [-0.84, 1.46, 18.35], [-0.85, 7.31, 12.86], [-0.85, 4.4, 12.78], [-3.38, 5.84, 12.77], [-4.22, 7.31, 14.03], [0.84, 4.39, 14.02], [-1.69, 5.85, 14.02], [-0.85, 7.31, 15.51], [-0.85, 4.39, 15.52], [-3.38, 5.85, 15.51], [0.84, 7.3, 16.92], [0.84, 4.38, 16.93], [-1.69, 5.85, 16.93], [-0.84, 7.3, 18.34], [-0.84, 4.38, 18.35], [-3.37, 5.84, 18.35], [4.21, 7.3, 12.89], [4.19, 4.38, 12.78], [1.68, 5.84, 12.76], [0.84, 7.31, 14.0], [5.9, 4.39, 14.03], [3.36, 5.84, 14.03], [4.21, 7.3, 15.52], [4.21, 4.38, 15.51], [1.68, 5.85, 15.51], [5.9, 7.3, 16.94], [5.9, 4.38, 16.93], [3.37, 5.84, 16.93], [4.21, 7.3, 18.34], [4.21, 4.38, 18.35], [1.68, 5.84, 18.35], [2.96, 2.16, 0.83], [4.24, 0.01, 0.83], [1.69, -0.01, 0.77], [0.41, 2.19, 0.83], [-0.82, 1.44, 2.88], [-2.08, 3.63, 2.87], [0.44, 3.63, 2.86], [1.7, 1.44, 2.86], [0.45, 0.7, 4.91], [-0.82, 2.9, 4.92], [1.73, 2.9, 4.91], [2.98, 0.71, 4.93], [1.73, -0.03, 6.96], [0.5, 2.18, 6.92], [3.02, 2.18, 6.98], [4.24, -0.02, 7.01], [0.48, 3.72, 9.04], [1.88, 1.41, 9.02], [-2.1, 3.7, 9.07], [1.64, 2.86, 10.99], [2.89, 0.66, 11.22], [-0.92, 2.95, 11.37], [0.44, 6.54, 0.83], [1.71, 4.39, 0.83], [-0.84, 4.37, 0.76], [-2.12, 6.56, 0.83], [-3.35, 5.83, 2.89], [-4.6, 8.02, 2.86], [-2.09, 8.02, 2.86], [-0.83, 5.81, 2.86], [-2.08, 5.08, 4.93], [-3.33, 7.28, 4.93], [-0.81, 7.26, 4.91], [0.45, 5.07, 4.92], [-0.81, 4.35, 6.98], [-2.08, 6.52, 7.0], [0.46, 6.5, 6.97], [1.73, 4.36, 6.99], [-2.16, 7.91, 9.06], [-0.81, 5.8, 9.06], [-3.33, 5.79, 9.15], [-4.62, 8.02, 9.07], [-0.84, 7.28, 10.99], [0.46, 5.07, 11.2], [-2.1, 5.16, 11.22], [-3.47, 7.25, 11.2], [5.49, 6.54, 0.83], [6.76, 4.39, 0.83], [4.22, 4.37, 0.76], [2.94, 6.57, 0.84], [1.7, 5.82, 2.89], [0.45, 8.01, 2.86], [2.96, 8.02, 2.87], [4.23, 5.82, 2.87], [2.98, 5.09, 4.93], [1.71, 7.27, 4.93], [4.24, 7.28, 4.93], [5.5, 5.09, 4.92], [4.25, 4.35, 6.98], [2.97, 6.54, 7.0], [5.5, 6.55, 6.98], [6.77, 4.3, 6.93], [2.97, 7.98, 9.07], [4.18, 5.79, 9.07], [1.73, 5.81, 9.14], [0.53, 7.87, 9.01], [4.19, 7.3, 11.01], [5.46, 5.01, 11.36], [2.95, 5.14, 11.21], [1.6, 7.34, 11.22], [-0.7, 1.37, 9.32]], "top_of_the_easiest_route_A": [[-1.68, 2.92, 19.83], [3.37, 0.01, 19.83], [0.84, 1.46, 19.83], [1.68, 2.92, 20.98], [1.68, 0.0, 21.09], [-0.84, 1.46, 21.1], [-4.21, 7.3, 19.83], [0.84, 4.39, 19.83], [-1.69, 5.84, 19.83], [-0.84, 7.3, 20.98], [-0.84, 4.38, 21.09], [-3.37, 5.84, 21.1], [0.85, 7.3, 19.83], [5.9, 4.39, 19.83], [3.37, 5.84, 19.83], [4.21, 7.3, 20.98], [4.21, 4.38, 21.09], [1.68, 5.84, 21.1], [1.68, 2.92, 22.86], [2.97, 0.68, 22.65], [0.45, 0.78, 22.65], [-0.9, 2.92, 22.65], [-0.84, 7.3, 22.86], [0.45, 5.06, 22.65], [-2.08, 5.16, 22.65], [-3.43, 7.3, 22.65], [4.21, 7.3, 22.86], [5.5, 5.06, 22.65], [2.98, 5.16, 22.65], [1.63, 7.3, 22.65], [1.69, 2.91, 12.86], [1.71, -0.01, 12.8], [-0.85, 1.47, 12.78], [-1.68, 2.92, 14.02], [3.38, 0.0, 14.04], [0.84, 1.46, 14.05], [1.69, 2.92, 15.52], [1.69, 0.0, 15.52], [-0.84, 1.46, 15.52], [3.37, 2.92, 16.93], [3.37, 0.0, 16.93], [0.84, 1.46, 16.93], [1.69, 2.92, 18.34], [1.68, 0.0, 18.35], [-0.84, 1.46, 18.35], [-0.84, 7.3, 12.88], [-0.84, 4.39, 12.76], [-3.37, 5.84, 12.77], [-4.21, 7.3, 14.02], [0.84, 4.38, 14.02], [-1.69, 5.83, 14.02], [-0.84, 7.3, 15.52], [-0.84, 4.38, 15.51], [-3.37, 5.84, 15.52], [0.84, 7.3, 16.93], [0.84, 4.38, 16.93], [-1.68, 5.84, 16.93], [-0.84, 7.3, 18.34], [-0.84, 4.38, 18.34], [-3.37, 5.84, 18.35], [4.21, 7.3, 12.88], [4.21, 4.37, 12.77], [1.68, 5.84, 12.76], [0.85, 7.3, 14.04], [5.9, 4.38, 14.03], [3.37, 5.83, 14.02], [4.22, 7.3, 15.52], [4.21, 4.38, 15.51], [1.69, 5.84, 15.51], [5.9, 7.3, 16.93], [5.9, 4.38, 16.93], [3.37, 5.84, 16.93], [4.21, 7.3, 18.34], [4.21, 4.38, 18.34], [1.68, 5.84, 18.35], [2.95, 2.17, 0.82], [4.21, 0.03, 0.82], [1.68, 0.0, 0.76], [0.39, 2.2, 0.82], [-0.85, 1.46, 2.86], [-2.13, 3.67, 2.84], [0.41, 3.66, 2.83], [1.67, 1.46, 2.84], [0.41, 0.72, 4.88], [-0.9, 2.96, 4.83], [1.72, 2.96, 4.84], [2.93, 0.75, 4.94], [1.68, -0.02, 6.97], [0.4, 2.31, 6.71], [2.92, 2.2, 7.0], [4.19, 0.03, 7.01], [0.39, 3.95, 9.03], [-2.12, 3.66, 9.05], [1.7, 2.92, 10.97], [2.98, 0.66, 11.22], [0.43, 0.67, 11.45], [-0.9, 2.92, 11.18], [0.42, 6.55, 0.83], [1.7, 4.4, 0.82], [-0.85, 4.39, 0.76], [-2.13, 6.58, 0.84], [-3.39, 5.86, 2.89], [-4.62, 8.05, 2.84], [-2.11, 8.04, 2.87], [-0.86, 5.84, 2.86], [-2.14, 5.13, 4.92], [-3.37, 7.32, 4.93], [-0.85, 7.29, 4.93], [0.41, 5.1, 4.91], [-0.89, 4.41, 6.95], [-2.15, 6.59, 7.0], [0.42, 6.51, 6.98], [1.71, 4.4, 6.96], [-2.13, 8.03, 9.07], [-0.98, 5.83, 9.06], [-3.48, 5.84, 9.13], [-4.61, 8.06, 9.05], [-0.86, 7.28, 11.01], [0.46, 5.08, 11.22], [-2.1, 5.13, 11.19], [-3.42, 7.28, 11.2], [5.48, 6.55, 0.82], [6.75, 4.4, 0.83], [4.22, 4.39, 0.76], [2.92, 6.58, 0.84], [1.68, 5.84, 2.89], [0.42, 8.02, 2.86], [2.93, 8.04, 2.87], [4.21, 5.85, 2.87], [2.96, 5.13, 4.92], [1.68, 7.29, 4.93], [4.19, 7.32, 4.93], [5.48, 5.13, 4.93], [4.22, 4.4, 6.99], [2.96, 6.58, 7.02], [5.48, 6.58, 6.98], [6.73, 4.37, 6.98], [2.92, 8.05, 9.07], [4.32, 5.83, 9.06], [1.82, 5.83, 9.14], [0.42, 7.73, 9.05], [4.22, 7.28, 10.99], [5.52, 5.07, 11.18], [3.02, 5.13, 11.2], [1.67, 7.26, 11.21], [0.5, 1.46, 9.06]]}, "run_times": ["search for forms and paths on the learned potential PET-MAD, 16 runs (107 to 147 atoms): 2 to 3,515 s each on 8 vCPUs (AMD EPYC, Intel Xeon).", "search for forms and paths on the learned potential PET-MAD, 2 runs (146 to 148 atoms): 1,184 to 8,176 s each on 16 vCPUs (AMD EPYC).", "force constants on the learned potential PET-MAD, from which DFT's optimiser starts, 9 runs (146 to 147 atoms): 47 to 139 s each on 8 vCPUs (AMD EPYC, Intel Xeon).", "r²SCAN relaxations of forms, paths and saddles in the DFT code, 12 runs (146 to 147 atoms): 13 to 96 s each on one H100.", "r²SCAN single point, with a search for lower electronic states, in the DFT code, 15 runs (107 to 147 atoms): 36 to 82 s each on one H100.", "PBEsol stresses of the perfect crystal, for its lattice, in the DFT code (1 atoms): 4 s on 16 vCPUs (AMD EPYC).", "PBEsol single point, with a search for lower electronic states, in the DFT code, 8 runs (107 to 147 atoms): 23 to 34 s each on one H100.", "RPBE stresses of the perfect crystal, for its lattice, in the DFT code (1 atoms): 5 s on 16 vCPUs (AMD EPYC).", "RPBE single point, with a search for lower electronic states, in the DFT code, 8 runs (107 to 147 atoms): 25 to 34 s each on one H100.", "r²SCAN single point, with a search for lower electronic states, in the DFT code (147 atoms): 881 s on 16 vCPUs (AMD EPYC).", "PBEsol single point, with a search for lower electronic states, in the DFT code (147 atoms): 477 s on 16 vCPUs (AMD EPYC).", "RPBE single point, with a search for lower electronic states, in the DFT code (147 atoms): 590 s on 16 vCPUs (AMD EPYC).", "r²SCAN relaxations of forms, paths and saddles in the DFT code, 5 runs (107 to 108 atoms): 203 to 614 s each on 8 vCPUs (AMD EPYC, AMD EPYC 9755)."]}